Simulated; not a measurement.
{"film": "amorphous In–La oxide (In:La = 5:1)", "atoms_in_a_cell": {"In": 50, "La": 10, "O": 90}, "method": "Plane-wave PAW calculations in our DFT code, on periodic amorphous cells of 52 to 72 metal atoms, which a learned potential quenched and r²SCAN relaxed. The other methods are single points there, and the nuclei are at rest. DD-PBE0 has 1/ε∞ of exact exchange, and HISS is a double range-separated hybrid. DD-RSH-CAM has Thomas and Fermi's range here, counting any filled outer d shells, which isn't fitted to ε(q) as the published method's is. In the gaps that share is 0.245 and that range 1.25 Å⁻¹, while for ε∞ DD-PBE0's share is 1.11 over r²SCAN's ε∞ of the cell. The structures are from the one k-point (¼, ¼, ¼), and the levels and masses from a 2×2×2 mesh that includes Γ. Permittivities are by perturbation theory, with the field on a shifted 2×2×2 mesh in r²SCAN, and at that one k-point in DD-PBE0, which lowered a hybrid's ε∞ by 1% in a cell of InGaZnO₄. The middle of the smooth cutoff is at 540 eV, or 510 in the hybrids and 570 in TASK, and the ageing's trials were at 330.", "film's_making": "The film is modelled by 6 cubic and periodic cells of 150 atoms, with no surface and no hydrogen of their own. They're fully oxidised (In at +3, La at +3), so no cation dopes them, and they have no carriers. A learned potential cooled each from a melt, at 30 K/ps from 1,900 to 700 K, at no pressure. Its cations began mixed at random, and cells so small can't show whether they would separate. r²SCAN relaxed the cells to zero pressure, though a cube keeps a shear stress, mostly of 1 to 2 GPa, and aged them: it put a vacancy (neutral, and +2) or a proton at each O, or a hydride beside each metal atom, relaxed, undid that and relaxed again, and kept forms that were over 0.04 eV lower with no O–O or metal–metal bond. A wider search can still find lower ones. A sputtered or ALD film isn't made so, and its structure may differ.", "definitions": "The gap is from the highest filled level to the lowest empty one. The former is a localised tail state, so it isn't a Tauc gap. An edge's zero is the electrostatic potential within 0.5 Å of the O nuclei, less the free atom's, as a mean. It depends on the PAW datasets, so only changes between films in one method mean anything. Those aren't band offsets, since the zero moves with O's neighbours, as a core level does. The mass is the mean of three at the conduction band's minimum, with no carriers. The ions' part is harmonic and at fixed strain, and one soft mode can raise it greatly, so a film's is its cells' median. A metal atom is bonded to each O within 2.65 Å for In and 3.2 Å for La. The number of atoms that a state is spread over is the inverse of the sum of their shares' squares. Bragg strength is the mean of the three largest |⟨exp(ik·r)⟩|², and crystal-like atoms are counted by Steinhardt's q₆, each for the more ordered of the cations and the anions. A cell that passed 0.35 or 25% was dropped.", "known_errors": "The following tests are of the same methods in amorphous In–Ga–Zn oxides, and not in this film. In one cell of InGaZnO₄, Γ alone gave gaps within 0.05 eV (1.1%) of this mesh's in r²SCAN, TASK, HSE06, PBE0, DD-RSH-CAM and G₀W₀, and finer meshes raised r²SCAN's ε∞ by 0.4%. G₀W₀'s gap there, at Γ, was 21% wider from HSE06 than from r²SCAN. Before any ageing, eight cells of InGaZnO₄ that were three times as large had mean gaps at Γ 11 ± 4% narrower in r²SCAN and 7 ± 2% in HSE06 than eight of 168 atoms (with standard errors). So the gap isn't converged in size, probably since a larger cell holds a deeper tail state. In r²SCAN those cells were 1.3 ± 0.8% denser, and their mean bonds 0.1 to 0.2% longer. For ten cells drawn at random across the films, r²SCAN in VASP (at 600 eV, with its own PAW datasets) gave gaps at Γ 1.2 to 2.7% narrower than our DFT code's, and pressures of 0.8 to 1.1 GPa, which our DFT code's stiffnesses turn into 0.8 to 1.2% more volume. With harder datasets, at 750 eV and Γ alone, one of them had −0.6 GPa.", "lab_check": "Measured amorphous oxides with Sn, Si or Mg were compared with the nearest of our films, or with a mean of two. Films with W, Al, Hf or any other added cation weren't checked, nor were any masses, edges or permittivities. Four densities, of In–Si and In–Sn oxides, were 7.2% off in r²SCAN (root mean square), and their changes by 60% of the measured ones, which misses our bars of 5 and 50%. In–Si's three were 5 to 9% too high and In–Sn's 4% too low, but they were measured in different ways. With no bar set, ours were 16 and 21% denser than an ALD Sn–Zn oxide and SnO₂ from solution. The peaks of nine In–O, Sn–O and Zn–O bond lengths were 0.8% off (root mean square), within our bar of 2%. Against six measured gaps of oxides with Sn or Mg, HSE06's were 17 to 45% too narrow (31% on average), which misses our bar of 15%, r²SCAN's 63% and TASK's 36%, while DD-RSH-CAM's were on average 18% too wide. HISS's and DD-PBE0's were 12 and 15% off, either way (root mean squares). No method gave the changes from film to film better than guessing none, though the papers' ways of reading a gap differ by about as much as their films do. A measured gap is an extrapolated onset, which leaves out the tail states that set these.", "cell": 6, "structure_in_r²SCAN": {"cube's_side_Å": 12.7259, "positions_Å": ["In 3.354 2.540 2.886", "In 5.124 6.165 11.183", "In 11.888 4.543 8.326", "In 7.809 10.834 0.284", "In 11.760 4.955 5.054", "In 10.739 11.019 5.695", "In 5.360 5.279 7.143", "In 6.589 0.440 10.791", "In 11.493 8.266 7.578", "In 1.864 9.888 5.906", "In 12.207 3.126 2.191", "In 5.867 2.684 4.887", "In 8.592 2.103 12.464", "In 0.763 0.630 0.826", "In 8.849 11.838 8.378", "In 5.918 3.807 0.825", "In 9.204 7.021 4.454", "In 6.844 0.899 2.148", "In 8.268 0.581 5.608", "In 1.933 9.650 2.220", "In 7.524 8.841 10.483", "In 2.301 7.293 0.043", "In 7.808 10.312 3.634", "In 12.212 8.483 4.395", "In 10.428 11.769 11.743", "In 1.926 4.157 0.499", "In 2.316 3.463 6.215", "In 9.854 2.057 9.415", "In 3.061 12.241 10.117", "In 11.384 1.644 6.506", "In 8.769 3.502 2.961", "In 2.204 5.092 9.729", "In 10.428 9.670 1.704", "In 11.184 4.391 11.772", "In 1.115 8.748 9.616", "In 3.923 2.428 11.480", "In 5.012 1.280 7.786", "In 4.177 7.806 8.241", "In 4.444 9.778 11.454", "In 1.664 0.584 7.287", "In 5.703 10.869 8.290", "In 6.074 5.490 3.400", "In 10.043 0.077 2.826", "In 11.976 6.649 1.731", "In 5.374 8.575 5.308", "In 8.712 5.905 9.737", "In 6.383 3.490 9.617", "In 12.130 11.427 8.652", "In 0.679 10.579 12.005", "In 1.501 6.400 6.751", "La 8.407 6.313 0.636", "La 2.658 6.033 3.585", "La 0.392 1.901 10.534", "La 4.014 12.359 0.982", "La 4.648 11.843 4.810", "La 10.915 8.299 11.192", "La 5.347 8.557 1.699", "La 0.842 12.644 4.180", "La 8.213 8.679 7.058", "La 8.516 4.110 6.746", "O 1.288 4.547 7.900", "O 12.429 12.636 11.881", "O 8.186 3.998 0.624", "O 7.176 6.783 11.115", "O 1.176 12.687 9.211", "O 8.688 11.352 6.287", "O 5.918 7.378 7.053", "O 12.092 7.499 9.369", "O 6.351 1.742 0.127", "O 8.926 1.650 1.871", "O 12.307 10.186 10.238", "O 3.047 2.069 7.646", "O 1.383 11.312 1.084", "O 2.433 12.001 5.919", "O 12.056 6.284 6.855", "O 3.598 8.894 6.524", "O 11.839 2.270 8.589", "O 10.491 2.435 11.470", "O 2.210 0.798 2.393", "O 1.328 7.852 5.159", "O 9.892 5.988 11.472", "O 7.885 12.450 3.657", "O 6.580 3.154 2.800", "O 8.138 9.272 1.802", "O 12.253 12.442 6.862", "O 1.511 3.664 2.568", "O 2.340 3.151 10.464", "O 8.355 12.694 11.817", "O 9.314 1.302 7.438", "O 10.938 3.714 6.469", "O 7.627 10.142 8.853", "O 5.637 10.037 3.630", "O 7.177 5.119 8.596", "O 2.614 0.692 11.870", "O 5.126 9.173 9.501", "O 6.853 12.682 8.719", "O 0.851 8.342 11.783", "O 10.527 8.627 5.684", "O 5.122 1.759 9.947", "O 6.062 5.984 1.220", "O 10.802 3.648 3.630", "O 5.898 3.173 7.538", "O 3.425 5.456 6.270", "O 2.457 10.274 10.649", "O 6.015 10.357 6.314", "O 8.283 5.641 3.139", "O 3.756 2.538 4.941", "O 4.226 7.767 12.069", "O 8.130 2.568 4.895", "O 1.162 6.007 1.302", "O 12.669 4.534 10.354", "O 10.520 10.242 7.812", "O 0.770 1.864 5.761", "O 7.927 2.286 10.341", "O 4.959 7.211 3.800", "O 9.847 4.276 8.980", "O 4.399 5.776 9.195", "O 2.953 7.867 1.996", "O 2.190 7.180 8.718", "O 10.379 12.527 9.688", "O 12.020 0.962 2.382", "O 0.615 9.576 7.660", "O 9.085 7.859 9.212", "O 0.411 2.701 0.198", "O 4.215 4.549 2.919", "O 11.234 6.622 3.780", "O 5.485 4.135 11.436", "O 3.788 3.026 0.739", "O 4.047 12.156 8.272", "O 10.525 0.402 4.882", "O 2.592 10.646 3.859", "O 4.901 0.843 3.012", "O 3.808 10.105 0.800", "O 4.911 11.880 11.204", "O 6.055 0.802 5.917", "O 6.422 9.440 12.172", "O 9.712 11.659 1.099", "O 2.762 5.490 11.768", "O 6.358 4.712 5.345", "O 12.648 8.700 2.362", "O 10.059 10.572 3.602", "O 1.095 4.917 5.079", "O 12.665 10.493 4.871", "O 9.099 9.916 11.484", "O 11.271 4.743 1.082", "O 7.729 8.484 4.709", "O 11.491 10.096 12.705", "O 6.295 11.788 1.293", "O 8.967 6.285 6.344", "O 10.374 7.673 0.954"], "greatest_shear_stress_from_being_held_cubic_GPa": 1.8}, "network_in_r²SCAN": {"percent_of_atoms_by_their_number_of_bonds": {"In": {"4": 2, "5": 38, "6": 58, "7": 2}, "La": {"6": 10, "7": 20, "8": 60, "9": 10}, "O": {"3": 12, "4": 79, "5": 9}}, "bonds'_quartiles_Å": {"In–O": [2.124, 2.169, 2.242], "La–O": [2.44, 2.531, 2.713]}, "percent_of_linked_polyhedra_that_share": {"a corner": 63, "an edge": 32, "a face": 5}, "radius_of_a_cell's_widest_void_to_the_nuclei_Å": 2.4, "Bragg_strength": 0.22, "percent_of_crystal-like_atoms": 0, "mean_Bader_charges_e": {"In": 1.91, "La": 2.17, "O": -1.3}}, "edge_states_in_HSE06": {"highest_filled": {"atoms_that_it_is_spread_over": 11, "percent_on": {"In": 5, "La": 1, "O": 94}}, "lowest_empty": {"atoms_that_it_is_spread_over": 134, "percent_on": {"In": 41, "La": 3, "O": 56}}}, "warnings_on_these_values": ["permittivities: soft_polar_mode", "DD-PBE0's ε∞: coarse_field_mesh"], "values": {"gap, in eV": {"r²SCAN": 1.53, "TASK": 2.39, "HSE06": 2.43, "HISS": 3.3, "DD-PBE0": 3.09, "DD-RSH-CAM": 3.78}, "valence edge against a reference at the O atoms, in eV": {"r²SCAN": -10.58, "TASK": -11.14, "HSE06": -11.28, "HISS": -12.32, "DD-PBE0": -11.65, "DD-RSH-CAM": -12.4}, "conduction edge against a reference at the O atoms, in eV": {"r²SCAN": -9.06, "TASK": -8.75, "HSE06": -8.84, "HISS": -9.02, "DD-PBE0": -8.57, "DD-RSH-CAM": -8.61}, "electron's effective mass, in m₀": {"r²SCAN": 0.255, "TASK": 0.301, "HSE06": 0.265}, "optical permittivity ε∞": {"r²SCAN": 4.54, "DD-PBE0": 4.14}, "ions' part of the static permittivity": {"r²SCAN": 13.8}, "density, in g/cm³": {"r²SCAN": 6.9}, "mean In–O bond, in Å": {"r²SCAN": 2.189}, "mean La–O bond, in Å": {"r²SCAN": 2.585}, "mean number of bonds of In": {"r²SCAN": 5.6}, "mean number of bonds of La": {"r²SCAN": 7.7}, "mean number of bonds of O": {"r²SCAN": 3.97}}, "ageing_in_r²SCAN": {"trials": 330, "distinct_lower_forms_found,_summed_over_their_rounds": 0, "lower_forms_taken": 0, "each_cell's_fall_in_energy_eV": [0.0], "like_trials_afterwards_at_random_sites": 24, "falls_of_over_0.04_eV_in_those": []}, "note_on_the_runs": "A run of the ageing, or of its test, holds up to about 50 relaxations, of which only the longest gives the steps and atoms below. A figure in a warning there is one run's.", "run_times": ["anneals by molecular dynamics, and relaxations with a learned potential, and not DFT, 3 runs (150 atoms): 43 to 339 s each on one shared H100.", "r²SCAN relaxation of the atoms and the volume, in our DFT code (150 atoms): 32 s on 16 vCPUs (AMD EPYC).", "rough r²SCAN relaxations that age the cell, in our DFT code, 110 runs (149 to 151 atoms): 196 to 1,454 s each on 8 vCPUs (AMD EPYC, Intel Xeon).", "permittivities by perturbation theory, in r²SCAN and then DD-PBE0, in our DFT code (150 atoms): 75 s on one H100.", "single points in r²SCAN, TASK, HSE06, HISS, DD-PBE0, DD-RSH-CAM, with the search for lower states, in our DFT code (150 atoms): 150 s on one H100.", "effective masses by perturbation theory, in r²SCAN, TASK and HSE06, in our DFT code (150 atoms): 481 s on 32 vCPUs (Intel Xeon).", "r²SCAN relaxations that test the cell's ageing, in our DFT code (149 atoms): 1,790 s on 16 vCPUs (Intel Xeon)."]}